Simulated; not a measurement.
{"formula": "HfNi15Si4", "space_group": "P4/mmm", "property": "plasma frequency and Fermi velocity", "method": {"name": "r²SCAN", "program": "The DFT code and BoltzTraP2 26.3.1", "known_error": "In our tests on 28 metals, its plasma frequencies missed the measured ones by 13% in the median and were mostly too high, most of all in the magnets Fe and FeSn, at 1.7 and 2.6 times the measured."}, "notes": ["BoltzTraP2 interpolated the bands from 264 irreducible k-points. The sums over the Fermi surface are at 300 K, without spin–orbit coupling. The plasma frequency is Drude's, unscreened. All electrons are taken to have one mean free path λ, which isn't calculated. Correlations that make electrons heavier are left out."], "structure": {"cell": {"a": 3.527, "c": 17.418}, "sites": [["Hf", "1a", 0, 0, 0], ["Ni", "1c", 0.5, 0.5, 0], ["Ni", "2e", 0, 0.5, 0.5], ["Ni", "2h", 0.5, 0.5, 0.208], ["Ni", "2h", 0.5, 0.5, 0.4024], ["Ni", "4i", 0, 0.5, 0.1111], ["Ni", "4i", 0, 0.5, 0.3048], ["Si", "2g", 0, 0, 0.2073], ["Si", "2g", 0, 0, 0.4026]], "relaxed_in": "r²SCAN", "starting_structure": "a guess, made by putting other elements into a known structure and scaling its cell"}, "values": {"plasma_frequency_eV": 1.77, "rms_fermi_velocity_1e5_m_per_s": 1.58, "resistivity_times_mean_free_path_1e-16_ohm_m2": 29.2, "lowest_plasma_frequency_eV": 1.33, "highest_plasma_frequency_eV": 1.96, "resistivity_times_mean_free_path_along_best_axis_1e-16_ohm_m2": 25.0, "resistivity_times_mean_free_path_along_worst_axis_1e-16_ohm_m2": 44.2}, "ground_state": {"method": "r²SCAN", "program": "dft", "energy_above_hull_meV_per_atom": 19, "magnetic_order": "none"}, "notes_on_the_results": {"notes": ["The plasma frequency is 1.96 eV in the ab plane and 1.33 along c, with a root mean square of 1.77. On their own k-mesh, these sums have 0.52 states per eV and atom at the Fermi level.", "The resistivity times λ is 25.0 × 10⁻¹⁶ Ω m² in the ab plane and 44.2 along c, with a harmonic mean of 29.2."]}, "run_times": {"this_property": ["r²SCAN single point with band energies, 8 runs (20 atoms, 256 k-points): from 15 s to 61 s (both of those: bands at 160 k-points) on 16 vCPUs, summing to 4.2 min.", "BoltzTraP2, band interpolation and Boltzmann transport, 3 runs (20 atoms): from 4 s (18 bands, 264 irreducible k-points) to 7 s (17 bands, 112 irreducible k-points) on 4 vCPUs (Intel Xeon), summing to 17 s.", "Together these used 69 vCPU-minutes."]}}